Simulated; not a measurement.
{"formula": "MgAu4Al", "space_group": "C2/m", "property": "orbital make-up of the electronic states", "method": {"name": "r²SCAN, with Löwdin's projections of the states", "program": "our DFT code", "known_error": "In our tests on 61 crystals, our DFT code and VASP agreed within 0.05 eV on a centre and 1 point on a share nine times in ten, but another choice of orbitals often changes a share by 10 to 60% of itself, and typically moves a centre by 0.1 eV, or by 0.3 for an early metal's d and 0.7 for a metal's p."}, "notes": ["Our DFT code projects the states on free atoms' orbitals, made orthogonal by Löwdin's method, and our own script averages over energy, so counts and shares are approximate.", "A shell's centre is the mean energy of the middle 80% of its filled states, over all its element's atoms, and its marks are the means around their 10% and 90% points. Its count includes its share of the bonds, so a formally empty shell has one too.", "Energies are from the Fermi level, and states are counted down to −12 eV, or −17 for Al 3p. A shell may have gaps between its marks, so its centre is a mean and needn't be a level. Weight in a distant band can pull a mark far out, and the centre too.", "Densities of states are of both spins, and are converged to about 5%, except beside narrow peaks and in dips. Those at the Fermi level are averaged over about 0.1 eV, so beside a steep edge they take in its tail.", "These states are calculated without spin–orbit coupling, which would split Au 5d."], "caution": "Some of these results are doubtful; see the notes after them.", "values": {"filled_shells": {"Au 5d": {"electrons_per_atom": 9.7, "centre_eV": -4.94, "lower_mark_eV": -6.6, "upper_mark_eV": -3.2}, "Al 3p": {"electrons_per_atom": 2.6, "centre_eV": -4.61, "lower_mark_eV": -8.1, "upper_mark_eV": -0.8}}, "states_at_the_fermi_level_per_eV_per_atom": 0.27, "mean_states_per_eV_per_atom_in_ranges_from_the_fermi_level": {"−1.5 to 0 eV": 0.28, "−0.3 to 0 eV": 0.27, "0 to 0.3 eV": 0.26, "0 to 1.5 eV": 0.21}, "shares_at_the_fermi_level_percent": {"Al 3p": 19, "Au 5d": 14, "the rest": 66}, "states_at_the_fermi_level_per_eV_per_atom_of_its_element": {"Au 5d": 0.057, "Al 3p": 0.31}}, "structure": {"cell": {"a": 9.701, "b": 3.276, "c": 6.841, "beta": 110.85}, "sites": [["Mg", "2a", 0, 0, 0], ["Au", "4i", 0.3316, 0, 0.1819], ["Au", "4i", 0.3547, 0, 0.6596], ["Al", "2c", 0, 0, 0.5]], "relaxed_in": "r²SCAN", "starting_structure": "a guess, made by putting other elements into another crystal's structure, and relaxing or resizing it with learned potentials"}, "ground_state": {"method": "r²SCAN", "program": "our DFT code", "energy_above_hull_meV_per_atom": 7, "magnetic_order": "none"}, "notes_on_the_results": {"notes": ["Within 1.5 eV of the Fermi level the density of states, per eV and atom and averaged over about 0.1 eV, is highest (0.31) at −0.65 eV. Within 1.5 eV of the Fermi level it is lowest (0.14) at +1.40 eV.", "The rest of the states lies in shells that aren't named, such as most elements' outer s, or in no orbital, as between the atoms. At the Fermi level it is so large that the named shells are a poor description. Most metals' empty p shells aren't projected on, so their neighbours' counts and shares take in part of that weight."]}, "run_times": {"this_property": ["Our DFT code, r²SCAN single point with density of states (6 atoms, 864 k-points, 4,851-point k-mesh for the density of states): 35 s on 16 vCPUs (AMD EPYC)."]}}